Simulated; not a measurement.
{"property": "nucleation of a metal on a surface: a small cluster, flat against heaped", "metal": "W", "atoms": 3, "substrate": "bare GaN(10-10)", "series": ["W clusters on bare GaN(10-10), by the number of atoms", "Clusters of 3 atoms on bare GaN(10-10), by the metal", "Clusters of 3 W atoms, by the substrate"], "slab": "The slab was cut from the bulk crystal, with 4 bilayers and a bare, relaxed back. The lowest 2 are held. Its cell has 96 atoms.", "method": "Plane-wave PAW DFT, with a dipole correction, a 2×2 k-mesh and 0.03 eV of Gaussian smearing, from which the energies are extrapolated to none. r²SCAN+rVV10 (cutoff 510 eV) chose the structures. PBEsol (510 eV) and rev-vdW-DF2 (510 eV) relaxed those again wherever they give a value, with no wider search. All are on r²SCAN+rVV10's lattice. In the DFT code each final energy had a search for lower electronic states with collinear spins, which doesn't try every magnetic order. There is no spin–orbit, zero-point or thermal term, and no vibrations were calculated. The free atom is in each method's lowest state, which needn't be the real atom's.", "search": "The learned potentials PET-MAD-S v1.6.0 and PET-OMat-S v1.0.0 (with D3) and a third one relaxed 390 random, grown and altered starts, and any that split or came within 4.3 Å of its periodic image was dropped. r²SCAN+rVV10 at 450 eV on a 1×1 k-mesh shifted off Γ began to relax 17 of their low structures, and went on with 5, of which 3 had the full settings. A potential also chose some of the relaxations' steps, but every structure here ends on DFT's own forces (at most 0.06 eV/Å, or 0.08 in the other relaxed methods).", "definitions": "A cluster is heaped if an atom sits on top of others, or stands over 1.2 Å above one and clearly further from the slab, so an upright one counts. Any other is called flat, and can be tilted, puckered or even three-dimensional. Either may be a saddle. One under which a bond of the slab has parted counts apart, as reacted. Reactions, alloying and defects weren't searched for. But for their difference, the energies are of the lower of flat and heaped, and a positive binding is a gain.", "known_errors": "This method missed our own marks against measurements. In r²SCAN+rVV10, dimers' binding on metals had a median error of 47% (0.09 eV; always guessing the measured median gives 34%), too strong in 6 of 14, with the right sign in 10 of 11 changes over 0.1 eV. Lone atoms' binding, nearly all on metals, had a median error of 26% (0.53 eV; always guessing the measured median gives 15%), too strong in 21 of 26, with the right sign in 48 of 62 changes over 0.1 eV. Whether the flat cluster of six is the lower gave the observed wetting in 50 of 59 pairs, and wrongly said 'wets' in 9 and 'does not wet' in 0, while guessing that metals alone are wetted gets 50. No nitride, silica or passivated face was among these. A search of twice the effort from another seed, on 25 random pairs of this sort, ended over 0.1 eV lower for 8 of 129 structures and as much higher for 1 (by at most 1.2 eV, or 11% of that one's binding against free atoms). It found 6 forms that the first hadn't, and missed 3. With a denser mesh (and a metal one layer thicker) or a wider sheet, the binding per atom of 12 clusters of four against free atoms moved by at most 0.09 eV (2%). Heaped less flat moved by at most 0.11 eV (10% of its mean size), but for one case whose new search missed the lowest heap, by 2.0 eV.", "doubts": ["Some of these results are doubtful; see the notes after them."], "energies_eV": {"heaped less flat, for the whole cluster (positive if flat is lower)": {"r²SCAN+rVV10": 1.14, "PBEsol": 0.95, "rev-vdW-DF2": 1.0}, "binding per atom, against lone adatoms": {"r²SCAN+rVV10": 1.01, "PBEsol": 1.06, "rev-vdW-DF2": 0.85}, "binding of the last atom, against a lone adatom": {"r²SCAN+rVV10": 1.5, "PBEsol": 1.67, "rev-vdW-DF2": 1.3}, "energy per atom over the bulk metal": {"r²SCAN+rVV10": 3.15, "PBEsol": 3.16, "rev-vdW-DF2": 2.92}, "binding per atom, against free atoms": {"r²SCAN+rVV10": 5.2, "PBEsol": 5.98, "rev-vdW-DF2": 5.81}}, "agreement_on_the_sign": {"heaped less flat, for the whole cluster (positive if flat is lower)": "all 3 methods agree", "binding per atom, against lone adatoms": "all 3 methods agree"}, "structures_in_r²SCAN+rVV10": {"surface_cell_ang": [[10.85, 0.0], [-4.94, 9.09]], "flat": {"shape": "planar", "raised_atoms": 0, "distances_between_neighbours_ang": [2.34, 2.35, 2.35], "each_atom's_nearest_in_the_slab_ang": ["Ga 2.70, Ga 2.71", "N 2.00", "N 2.00"], "heights_over_the_clean_slab's_highest_atom_but_H_ang": [2.38, 1.94, 1.94], "largest_move_of_a_slab_atom_but_H_ang": 0.47, "bader_charge_e": 0.91, "atoms'_Hirshfeld_moments_muB": [0.4, 0.6, 0.7], "moment_of_the_cell_muB": 2.0, "highest_filled_and_lowest_empty_level_on_the_mesh_from_the_vacuum_eV": [-4.26, -3.63], "binding_within_the_cluster_lifted_off_and_frozen_eV": 7.93, "binding_of_that_frozen_cluster_to_the_slab_eV": 7.68, "distance_to_its_periodic_image_ang": 8.4, "atoms_from_its_middle_ang": ["W 0.63 -1.17 0.29", "W -1.34 0.03 -0.15", "W 0.72 1.14 -0.15"], "nearest_slab_atoms_ang": ["N 1.01 1.45 -2.10", "N -1.75 -0.05 -2.10", "Ga 1.93 -0.41 -1.96", "Ga -0.70 -1.83 -1.96", "Ga -0.66 1.23 -3.03"]}, "heaped": {"shape": "planar", "raised_atoms": 1, "distances_between_neighbours_ang": [2.3, 2.34, 2.52], "each_atom's_nearest_in_the_slab_ang": ["Ga 2.56, Ga 2.56, N 2.87", "N 2.10, N 2.10", "Ga 3.90"], "heights_over_the_clean_slab's_highest_atom_but_H_ang": [1.83, 1.44, 3.55], "largest_move_of_a_slab_atom_but_H_ang": 0.39, "bader_charge_e": 0.98, "atoms'_Hirshfeld_moments_muB": [-0.6, -0.4, 1.0], "moment_of_the_cell_muB": 0.0, "highest_filled_and_lowest_empty_level_on_the_mesh_from_the_vacuum_eV": [-3.97, -3.69], "binding_within_the_cluster_lifted_off_and_frozen_eV": 7.72, "binding_of_that_frozen_cluster_to_the_slab_eV": 6.75, "distance_to_its_periodic_image_ang": 7.9, "atoms_from_its_middle_ang": ["W 0.65 -1.19 -0.44", "W -0.54 0.99 -0.84", "W -0.11 0.20 1.28"], "nearest_slab_atoms_ang": ["N 0.54 2.15 -2.21", "N -2.10 0.72 -2.21", "Ga 1.60 0.39 -2.22", "Ga -1.20 -1.13 -2.22", "Ga -1.09 2.00 -3.29", "N 0.48 -0.89 -3.30", "Ga 1.40 -2.57 -3.19", "N 3.05 -2.36 -2.25", "N 0.31 -3.84 -2.25"]}}, "lone_adatom": {"binding_against_the_free_atom_eV": {"r²SCAN+rVV10": 4.2, "PBEsol": 4.93, "rev-vdW-DF2": 4.96}, "in_r²SCAN+rVV10": {"each_atom's_nearest_in_the_slab_ang": ["N 1.91, N 1.91"], "heights_over_the_clean_slab's_highest_atom_but_H_ang": [1.18], "largest_move_of_a_slab_atom_but_H_ang": 0.72, "bader_charge_e": 1.19, "atoms'_Hirshfeld_moments_muB": [1.8], "moment_of_the_cell_muB": 2.0, "highest_filled_and_lowest_empty_level_on_the_mesh_from_the_vacuum_eV": [-4.6, -4.08]}}, "free_atom's_unpaired_electrons": {"r²SCAN+rVV10": 6.0, "PBEsol": 6.0, "rev-vdW-DF2": 6.0, "HSE06+D3(BJ)": 6.0}, "bulk_metal_cohesive_energy_eV": {"r²SCAN+rVV10": 8.35, "PBEsol": 9.14, "rev-vdW-DF2": 8.73}, "clean_slab_in_r²SCAN+rVV10": {"band_edges_from_the_vacuum_on_a_2x2_mesh_through_Gamma_eV": [-5.87, -3.91]}, "other_runs": "Those of the lone adatom, the clean slab and the other references are in this pair's record of two atoms, and each smaller cluster's in its own.", "notes_on_the_results": {"doubts": ["The lone adatom is only metastable. A separate search found one that stretches or opens a bond of the surface, and is more strongly bound by 0.66 eV in rev-vdW-DF2 (12% of its binding), 0.55 eV in PBEsol (10% of its binding) and 1.21 eV in r²SCAN+rVV10 (22% of its binding).", "With 2 W a reacted structure lies lower in r²SCAN+rVV10, so the intact ones that the energies use are only metastable."]}, "run_times": ["relaxations with a learned potential, and not DFT, 4 runs (99 atoms): 1 to 15 s each on one shared H100.", "search for a cluster's structures on the learned potential PET-MAD-S v1.6.0 (99 atoms): 347 s on 8 vCPUs (Intel Xeon).", "search for a cluster's structures on the learned potential PET-OMat-S v1.0.0 (99 atoms): 714 s on 8 vCPUs (AMD EPYC).", "r²SCAN+rVV10 points of a first look at a cluster, in the DFT code, 11 runs (99 atoms): 173 to 539 s each on 8 vCPUs (AMD EPYC, Intel Xeon).", "r²SCAN+rVV10 points of a first look at a cluster (first steps chosen on PET-MAD-S v1.6.0, corrected to them), in the DFT code, 3 runs (99 atoms): 208 to 332 s each on 8 vCPUs (AMD EPYC).", "r²SCAN+rVV10 points of a first look at a cluster (first steps chosen on PET-OMat-S v1.0.0, corrected to them), in the DFT code, 3 runs (99 atoms): 279 to 507 s each on 8 vCPUs (AMD EPYC).", "r²SCAN+rVV10 points that relax a cluster, in the DFT code, 3 runs (99 atoms): 102 to 299 s each on 8 vCPUs (AMD EPYC, Intel Xeon).", "r²SCAN+rVV10 points that relax a cluster (first steps chosen on PET-MAD-S v1.6.0, corrected to them), in the DFT code, 2 runs (99 atoms): 135 to 251 s each on 8 vCPUs (AMD EPYC).", "r²SCAN+rVV10 points that relax a cluster, with the search for lower states, in the DFT code, 2 runs (99 atoms): 749 to 817 s each on 16 vCPUs (Intel Xeon).", "r²SCAN+rVV10 points that relax a cluster, with the search for lower states (first steps chosen on PET-MAD-S v1.6.0, corrected to them), in the DFT code (99 atoms): 273 s on 16 vCPUs (AMD EPYC).", "PBEsol points that relax a cluster, with the search for lower states, in the DFT code, 2 runs (99 atoms): 217 to 533 s each on 16 vCPUs (AMD EPYC, Intel Xeon).", "rev-vdW-DF2 points that relax a cluster, with the search for lower states, in the DFT code, 2 runs (99 atoms): 386 to 715 s each on 16 vCPUs (AMD EPYC, Intel Xeon).", "r²SCAN+rVV10 single points of a cluster lifted off its slab, with the search for lower states, in the DFT code, 2 runs (3 atoms): 172 to 468 s each on 8 vCPUs (AMD EPYC, Intel Xeon)."]}